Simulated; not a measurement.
{"title": "Diffusion of Ir through Ti₅Si₃, as an interstitial", "series": ["Guests in Ti₅Si₃, between the sites", "Ir in silicides, between the sites"], "method": "Plane-wave PAW DFT in our DFT code, in a neutral periodic cell of the ideal crystal, of fixed size, at 0 K, with no zero-point energy or spin–orbit coupling. The learned potential PET-OMat-S 1.0 proposed starting structures, and gives none of the values. r²SCAN relaxed them with quicker settings: a 2×2×2 k-mesh, a smearing of 0.2 eV, coarser grids, larger cores for a host's late metals, and plane waves that fade out around 390 eV. r²SCAN's energies are single points at those structures, on a 5×5×5 mesh (interpolated from a coarser one) with that cutoff at 570 eV and a search for lower electronic and magnetic states, and are extrapolated from a smearing of 0.1 eV to none. PBEsol, RPBE and optB86b-vdW gave single points on the coarse mesh, with spin only where r²SCAN has moments and with those structures stretched to each one's own lattice, and take r²SCAN's correction for the mesh.", "search": "The potential found 11 forms and tried 69 paths between them. r²SCAN then made 14 relaxations, screened the saddles that could matter by single points, and made 7 climbing-image elastic bands, from bent starts. No saddle's vibrations were calculated. The search lets the guest push out a host atom that stays near, but adds no other defect to the ideal crystal. This is diffusion through the perfect lattice, while in a real film grain boundaries are often much faster.", "definitions": "The migration barrier is the highest saddle of the lowest path found on which the guest can travel without end, over the defect's lowest form. The highest saddle over the guest's own element is the solution energy plus the barrier. The guest comes from face-centred cubic Ir. A relaxation volume is by how much the defect would swell the crystal at a fixed shape (which the bulk modulus also assumes), and directions are on the conventional cell's three axes.", "known_errors": "Interstitials' barriers in compounds haven't been checked against measurements. In tests, a final mesh 1.6 times as dense moved 9 barriers by 0.01 eV on average (0.4% of their size, and 0.03 eV at most), and 21 vacancies' formation energies by 0.03 eV on average (1.4% of their size, and 0.13 eV at most). Cells of twice the size moved 14 barriers by 0.09 eV on average (3.0% of their size, and 0.39 eV at most), and 12 vacancies' formation energies by 0.07 eV on average (2.3% of their size, and 0.29 eV at most). VASP in our DFT code's place moved 7 barriers by 0.01 eV on average (0.3% of their size, and 0.02 eV at most), and 4 vacancies' formation energies by 0.01 eV on average (0.3% of their size, and 0.02 eV at most). The search can miss a lower path or form. Of 53 routes that a test searched again, twice as hard and with other potentials, 4 ended with a saddle or a resting form over 0.1 eV lower, and 2 with one that much higher, by up to 23% of the barrier. ", "doubts": ["Some of these results are doubtful; see the notes after them."], "host": {"name": "Ti₅Si₃", "structure": "Mn₅Si₃ type", "space_group": "P6_3/mcm (193)", "r²SCAN lattice constants, Å": [7.444, 7.444, 5.113], "r²SCAN bulk modulus, GPa": 148, "supercell": "144 sites, at least 12.89 Å from their images", "formation energy, eV per atom": {"r²SCAN": -0.81, "PBEsol": -0.84, "RPBE": -0.75, "optB86b-vdW": -0.78}, "r²SCAN chemical potentials, in eV from the pure elements'": {"Ti-rich": {"Ti": 0.0, "Si": -2.17}, "Si-rich": {"Ti": -1.3, "Si": 0.0}}}, "values": {"migration barrier, eV": {"r²SCAN": 0.44, "PBEsol": 0.4, "RPBE": 0.36, "optB86b-vdW": 0.38}, "solution energy, eV": {"r²SCAN": 0.49, "PBEsol": 0.6, "RPBE": 0.56, "optB86b-vdW": 0.47}, "highest saddle over the guest's own element, eV": {"r²SCAN": 0.93, "PBEsol": 1.0, "RPBE": 0.92, "optB86b-vdW": 0.85}, "directions": "That barrier is for travel along [0 0 1] or any equivalent.", "migration barrier in all three dimensions, eV": {"r²SCAN": 2.46, "PBEsol": 2.58, "RPBE": 2.3, "optB86b-vdW": 2.58}, "agreement": "r²SCAN, PBEsol, RPBE and optB86b-vdW put the migration barrier from 0.36 to 0.44 eV, a spread of 18% of r²SCAN's value."}, "rates": {"about": "Each is log₁₀ of a rate in s⁻¹, as ν exp(−E/kT) with that functional's energy. ν is 2.2 THz, the frequency in a sine-shaped well of the limiting hop's r²SCAN height, length and mass. That leaves out the entropy and the number of equivalent hops, which can add two or more decades, and an error of 0.1 eV is 0.75 decades at 400 °C.", "one interstitial's passages over the highest saddle": {"100 °C": {"r²SCAN": 6.5, "PBEsol": 6.9, "RPBE": 7.5, "optB86b-vdW": 7.3}, "400 °C": {"r²SCAN": 9.1, "PBEsol": 9.3, "RPBE": 9.7, "optB86b-vdW": 9.5}, "800 °C": {"r²SCAN": 10.3, "PBEsol": 10.5, "RPBE": 10.7, "optB86b-vdW": 10.6}}}, "the lowest form, in r²SCAN": {"form": "The guest lies off the sites, 1.86 Å from the nearest.", "guest's nearest atoms' distances, Å": {"Ti": [2.27, 2.28, 2.28], "Si": [2.9, 2.9, 2.91]}, "guest's moment, μB": 0.0, "relaxation volume, Å³": 17.7, "atoms around the guest (x y z from it, Å)": "Ti 1.14 -1.97 0.00; Ti 1.14 1.97 0.00; Ti -2.28 0.00 0.00; Si 2.90 0.00 0.00; Si -1.45 -2.51 0.00; Si -1.45 2.52 0.00; Ti -0.92 1.59 2.49; Ti 1.84 0.00 2.49; Ti -0.92 -1.59 2.49; Ti -0.92 1.60 -2.50; Ti -0.92 -1.60 -2.50; Ti 1.84 0.00 -2.50"}, "the highest saddle, in r²SCAN": {"on a hop in which": "the guest moves 1.42 Å", "guest's nearest atoms' distances, Å": {"Ti": [2.35, 2.35, 2.45, 2.46, 2.61, 2.62], "Si": [2.73]}, "guest's moment, μB": 0.0, "relaxation volume, Å³": 17.7, "atoms around the guest (x y z from it, Å)": "Ti 1.33 -1.58 1.13; Ti -2.04 0.37 1.12; Ti 1.12 1.97 0.94; Ti -0.82 -1.39 -1.86; Ti 2.02 0.30 -1.63; Ti -0.77 1.90 -1.62; Si -1.28 -2.20 1.00; Si 1.63 -2.28 -1.64; Si -2.81 0.28 -1.64; Si 3.14 0.27 0.97; Si -1.36 2.87 0.97"}, "path": {"about": "Energies here are r²SCAN's with the quicker settings, over form A, which is the lowest with the final ones. These hops can be repeated without end, and each round advances the guest by 2.56 Å along [0 0 1] on average.", "forms": {"A": {"energy, eV": 0.0, "form": "The guest lies off the sites, 1.86 Å from the nearest."}, "B": {"energy, eV": 0.22, "form": "The guest lies off the sites, 1.75 Å from the nearest."}}, "hops": [{"from": "A", "to": "B", "in which": "the guest moves 1.42 Å", "top, eV": 0.4}, {"from": "B", "to": "B", "in which": "the guest moves 0.75 Å", "top, eV": 0.3}, {"from": "B", "to": "A", "in which": "the guest moves 1.42 Å", "top, eV": 0.4}]}, "notes_on_the_results": {"doubts": ["The final run for another saddle fell 0.14 eV into another electronic or magnetic state, and the atoms weren't relaxed again."]}, "run_times": ["r²SCAN relaxation of the perfect supercell, in our DFT code (144 atoms): 132 s on 16 vCPUs (AMD EPYC).", "r²SCAN single points at the full cutoff, on the fine mesh with a search for lower electronic states, and on the coarse mesh, in our DFT code, 7 runs (144 to 145 atoms): 1,823 to 4,192 s each on 32 vCPUs (AMD EPYC, Intel Xeon).", "single points in PBEsol, RPBE, optB86b-vdW, in our DFT code, 2 runs (144 to 145 atoms): 362 to 6,138 s each on 8 vCPUs (AMD EPYC, Intel Xeon).", "relaxations of a reference crystal or molecule in each functional, in our DFT code, 8 runs (1 to 16 atoms): 8 to 64 s each on 8 vCPUs (AMD EPYC).", "a search for forms and paths with the learned potential PET-OMat-S 1.0, which only proposes structures (145 atoms): 770 s on 8 vCPUs (Intel Xeon).", "a stretch of the search for the lowest path, which is many r²SCAN relaxations and elastic bands, in our DFT code, 4 runs (145 atoms): 3 to 5,002 s each on 16 vCPUs (AMD EPYC, Intel Xeon)."]}